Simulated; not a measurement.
{"formula": "Al2Te5", "space_group": "Cmc2_1", "property": "effective masses", "method": {"name": "r²SCAN+rVV10 without spin–orbit coupling or phonons, as the bare bands' conductivity masses, averaged over each edge's carriers at 300 K", "program": "The DFT code and BoltzTraP2 26.3.1", "known_error": "In our tests against HSE06 with spin–orbit coupling, r²SCAN's mean masses were 8% off for the electrons of 12 semiconductors and 13% off for the holes of nine, which were mostly too light."}, "notes": ["The layers lie in the ab plane.", "A carrier's mass is the harmonic mean over directions.", "The distance to the next band is the least at one k-point, among the states within 0.1 eV of the edge.", "Spin–orbit coupling on its heavy atoms can change the masses markedly.", "Coordinates of k are in the reciprocal axes of the conventional cell.", "The remaining notes are on the crystal's structure and ground state.", "The gap in r²SCAN+rVV10 is typically 20 to 30% too narrow, by our tests.", "With spin–orbit coupling a gap in r²SCAN+rVV10 is usually too narrow, so it needn't be nearer the real one than the gap without."], "values": {"electron_mass_mₑ": 0.41, "electron_masses_by_direction_mₑ": {"along a": 0.18, "along c": 0.79, "along b": 2.5}, "electron_mass_within_layers_mₑ": 0.33, "electron_density_of_states_mass_mₑ": 1.2, "effective_density_of_conduction_states_at_300_K_per_cm3": 3.2e+19, "conduction_bottom_at": "near k = (0, 0, 0.27)", "distance_to_the_next_conduction_band_eV": 0.07, "hole_mass_mₑ": 0.63, "hole_masses_by_direction_mₑ": {"along a": 0.31, "along c": 0.91, "along b": 2.3}, "hole_mass_within_layers_mₑ": 0.55, "hole_density_of_states_mass_mₑ": 3.5, "effective_density_of_valence_states_at_300_K_per_cm3": 1.7e+20, "valence_top_at": "near k = (0.19, 0, 0.09)", "distance_to_the_next_valence_band_eV": 0.0}, "structure": {"cell": {"a": 4.163, "b": 16.017, "c": 13.818}, "sites": [["Al", "4a", 0, 0.002, 0], ["Al", "4a", 0, 0.3867, 0.3529], ["Te", "4a", 0, 0.0153, 0.8073], ["Te", "4a", 0, 0.146, 0.5717], ["Te", "4a", 0, 0.2406, 0.2747], ["Te", "4a", 0, 0.307, 0.9225], ["Te", "4a", 0, 0.4003, 0.5465]], "relaxed_in": "r²SCAN+rVV10", "starting_structure": "a guess, made by putting other elements into another crystal's structure, and relaxing or resizing it with learned potentials"}, "ground_state": {"method": "r²SCAN+rVV10", "program": "dft", "energy_above_hull_meV_per_atom": 0, "magnetic_order": "none"}, "run_times": {"this_property": ["r²SCAN+rVV10 single point with band energies, 6 runs (14 atoms, 24 k-points): from 13 s (bands at 34 k-points) to 52 s (bands at 320 k-points) on 16 vCPUs (AMD EPYC), summing to 3.6 min.", "r²SCAN+rVV10 single point with band energies (14 atoms, 24 k-points, bands at 2 k-points): 17 s on 4 vCPUs (AMD EPYC).", "BoltzTraP2, band interpolation and Boltzmann transport (14 atoms, 8 bands, 689 irreducible k-points): 17 s on 4 vCPUs (AMD EPYC).", "Together these used 60 vCPU-minutes."]}}